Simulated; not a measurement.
{"formula": "MoPt6Zn", "space_group": "P4/mmm", "property": "magnetic ground state among collinear orders", "method": {"name": "r²SCAN", "program": "dft", "known_error": "On metals with no moment on V to Ni or in an f shell in our tests, it told rightly whether a magnet has a net moment or is an antiferromagnet in 4 of 7, gave moments to 7 of 18 that have no magnetic order, and made weak magnets' moments several times too large. Its competing phases and elements may have used any of our builds. Put on one zero, their energies agreed within 0.13 meV per atom in nine of ten, but about one magnetic run in fifty ended in another state."}, "notes": ["The values leave out spin–orbit coupling."], "caution": "Some of these results are doubtful; see the notes after them.", "structure": {"cell": {"a": 5.549, "c": 3.9}, "sites": [["Mo", "1a", 0, 0, 0], ["Pt", "2f", 0, 0.5, 0], ["Pt", "4k", 0.2456, 0.2456, 0.5], ["Zn", "1c", 0.5, 0.5, 0]], "relaxed_in": "r²SCAN", "starting_structure": "a guess, made by putting other elements into another crystal's structure, and relaxing or resizing it with learned potentials"}, "values": {"magnetic_order": "none", "kind_of_order_is_decided_in_this_method": true, "net_moment_μB_per_formula_unit": 0.0}, "ground_state": {"method": "r²SCAN", "program": "dft", "energy_above_hull_meV_per_atom": 0}, "notes_on_the_results": {"notes": ["Learned potentials relaxed some other structures of this formula and put them higher, and DFT didn't calculate them, so one may still be lower.", "No lower state came from starting with parallel or opposed spins. The first, coarse run had moments, which died in the relaxation."]}}